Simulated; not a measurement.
{"series": "Wet etching by HO₂⁻, as an oxidant, with 4 further water molecules: Ge(SiH₃)–SiH₃, with H or OH on the centre", "what_changes": "the number of OH groups on the centre", "about": "These values are gathered from the members' own records, and the series may have further members that aren't given here. A pair of members is compared in the methods that have both. The methods disagree on it if two put it in opposite orders, each by more than any stated margin, and it's otherwise too close to tell if one is within that margin. Signs are counted likewise. A percentage is null where the mean size is within the margin. Agreement between methods doesn't show that they're right.", "quantities": [{"quantity": "the free-energy barrier at 25 °C, in kJ/mol, as the largest rise from the separate reactants, their complex or an intermediate", "methods_and_checks": ["Each cluster is a free molecule, whose name gives the bond that breaks after a dash, or as atoms 1 and 2 of its SMILES, and one step's rate isn't a film's etch rate. The functionals' values are def2-TZVPD single points by PySCF 2.15.1, in SMD water unless another continuum is named, on B3LYP-D4's structures, which a learned potential proposed, and with B3LYP-D4's vibrations. Any CCSD(T) is Psi4 1.11's DLPNO, with MP2's correction to the basis limit and ωB97M-V's solvation. The separate reactants are the cluster alone, and the etchant with its waters, each at 1 mol/L but for water, which is pure. Every method's barrier is along the path whose top is the lowest found by ωB97M-V, though it may start from a minimum beside that path, and every method's highest free energy is on that same path, which needn't be the lowest by the other methods. These calculations missed their check against measurements. ωB97M-V's barriers are 13 kJ/mol (17%) off on average for molecules in water, and order 49 of 53 clearly different pairs rightly, but its differences are about as far off as the measured ones are large. Against films' etch rates it's 27 kJ/mol (30%) off for Si, Ge and their compounds, and 44 (54%) too low for metals' oxides. It orders only 24 of 35 clear pairs of films rightly, and wrongly makes nitride faster than silica in dilute HF, and Ge slower than Si in H₂O₂.", "In our oxidations by peroxides, ωB97M-V is on average 14 kJ/mol (about 12% of the barrier) above CCSD(T) at 100 highest saddles whose O–O is over 1.7 Å, by up to 49, but on average level with it at 292 shorter ones. So a barrier with a long O–O is probably too high, and its choice between two mechanisms with unlike O–O lengths is unreliable.", "The products' complex is the lowest oxidised form that was found, which may lie further steps beyond the last saddle."], "members": [{"member": "GeH₂(SiH₃)–SiH₃", "note": "Oxidation in several steps.", "ωB97M-V": 63.9, "PBE0-D3(BJ)": 65.7, "LC-ωPBE-D3(BJ)": 95.0, "ωB97M-V in C-PCM": 52.0}, {"member": "Ge(SiH₃)(OH)₂–SiH₃", "note": "Oxidation in several steps.", "ωB97M-V": 36.3, "PBE0-D3(BJ)": 37.4, "r²SCAN-D4": 33.0, "LC-ωPBE-D3(BJ)": 68.2, "ωB97M-V in C-PCM": 25.1}]}, {"quantity": "the path's highest free energy above the separate reactants at 25 °C, in kJ/mol", "methods_and_checks": ["Each cluster is a free molecule, whose name gives the bond that breaks after a dash, or as atoms 1 and 2 of its SMILES, and one step's rate isn't a film's etch rate. The functionals' values are def2-TZVPD single points by PySCF 2.15.1, in SMD water unless another continuum is named, on B3LYP-D4's structures, which a learned potential proposed, and with B3LYP-D4's vibrations. Any CCSD(T) is Psi4 1.11's DLPNO, with MP2's correction to the basis limit and ωB97M-V's solvation. The separate reactants are the cluster alone, and the etchant with its waters, each at 1 mol/L but for water, which is pure. Every method's barrier is along the path whose top is the lowest found by ωB97M-V, though it may start from a minimum beside that path, and every method's highest free energy is on that same path, which needn't be the lowest by the other methods. These calculations missed their check against measurements. ωB97M-V's barriers are 13 kJ/mol (17%) off on average for molecules in water, and order 49 of 53 clearly different pairs rightly, but its differences are about as far off as the measured ones are large. Against films' etch rates it's 27 kJ/mol (30%) off for Si, Ge and their compounds, and 44 (54%) too low for metals' oxides. It orders only 24 of 35 clear pairs of films rightly, and wrongly makes nitride faster than silica in dilute HF, and Ge slower than Si in H₂O₂.", "In our oxidations by peroxides, ωB97M-V is on average 14 kJ/mol (about 12% of the barrier) above CCSD(T) at 100 highest saddles whose O–O is over 1.7 Å, by up to 49, but on average level with it at 292 shorter ones. So a barrier with a long O–O is probably too high, and its choice between two mechanisms with unlike O–O lengths is unreliable.", "The products' complex is the lowest oxidised form that was found, which may lie further steps beyond the last saddle."], "members": [{"member": "GeH₂(SiH₃)–SiH₃", "ωB97M-V": 63.9, "PBE0-D3(BJ)": 65.7, "LC-ωPBE-D3(BJ)": 95.0, "ωB97M-V in C-PCM": 52.0}, {"member": "Ge(SiH₃)(OH)₂–SiH₃", "ωB97M-V": 36.3, "PBE0-D3(BJ)": 37.4, "r²SCAN-D4": 33.0, "LC-ωPBE-D3(BJ)": 68.2, "ωB97M-V in C-PCM": 25.1}]}]}